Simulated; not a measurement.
{"formula": "Sc4CuAg", "space_group": "F-43m", "property": "plasma frequency and Fermi velocity", "method": {"name": "r²SCAN", "program": "The DFT code and BoltzTraP2 26.3.1", "known_error": "In our tests on 28 metals, its plasma frequencies missed the measured ones by 13% in the median and were mostly too high, most of all in the magnets Fe and FeSn, at 1.7 and 2.6 times the measured."}, "notes": ["BoltzTraP2 interpolated the bands from 22 irreducible k-points. The sums over the Fermi surface are at 300 K, without spin–orbit coupling. The plasma frequency is Drude's, unscreened. All electrons are taken to have one mean free path λ, which isn't calculated. Correlations that make electrons heavier are left out."], "values": {"plasma_frequency_eV": 1.28, "rms_fermi_velocity_1e5_m_per_s": 1.06, "resistivity_times_mean_free_path_1e-16_ohm_m2": 35.5}, "structure": {"cell": {"a": 12.537}, "sites": [["Sc", "16e", 0.111, 0.111, 0.111], ["Sc", "24f", 0.314, 0, 0], ["Sc", "24g", 0.5643, 0.25, 0.25], ["Cu", "16e", 0.8998, 0.8998, 0.8998], ["Ag", "16e", 0.3337, 0.3337, 0.3337]], "relaxed_in": "r²SCAN", "starting_structure": "a guess, made by putting other elements into another crystal's structure, and relaxing or resizing it with learned potentials"}, "ground_state": {"method": "r²SCAN", "program": "dft", "energy_above_hull_meV_per_atom": 0, "magnetic_order": "none"}, "notes_on_the_results": {"notes": ["On their own k-mesh, these sums have 1.15 states per eV and atom at the Fermi level."]}, "run_times": {"this_property": ["r²SCAN single point with band energies, 3 runs (24 atoms, 5×5×5 k-mesh): from 13 s (bands at 16 k-points) to 2.4 min (bands at 320 k-points) on 16 vCPUs, summing to 3.0 min.", "BoltzTraP2, band interpolation and Boltzmann transport, 2 runs (24 atoms, 15 bands): 5 s (16 irreducible k-points) and 5 s (22 irreducible k-points) on 4 vCPUs (AMD EPYC).", "Together these used 49 vCPU-minutes."]}}